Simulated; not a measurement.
{"series": "Adsorption of the compounds MCl4 on bare anatase TiO₂(101), beyond DFT", "what_changes": "the central atom M", "about": "These values are gathered from the members' own records, and the series may have further members that aren't given here. A pair of members is compared in the methods that have both. The methods disagree on it if two put it in opposite orders, each by more than any stated margin, and it's otherwise too close to tell if one is within that margin. Signs are counted likewise. A percentage is null where the mean size is within the margin. Agreement between methods doesn't show that they're right.", "quantities": [{"quantity": "adsorption energy, in eV", "methods_and_checks": ["Plane-wave PAW DFT, with one adsorbate in a periodic slab's cell. A learned potential proposed the poses, r²SCAN+rVV10 relaxed the best, and the other functionals took its lowest structure, which they relaxed again on metals and left as it was elsewhere, so another form may be lower in them. Each value is for the lowest structure found in which the adsorbate stays whole, counted from the clean slab and the free adsorbate, and is negative for binding. A member that reacted in every start, or in effect in its lowest structure, is missing. Reactions weren't searched for and no barrier was calculated, so a member with no remark on a lower product may be only metastable too. Members can also differ in their cell, as each one's coverage shows, and unlike surfaces in their slab's thickness and in how fully they're ended. The methods beyond DFT are single points on r²SCAN+rVV10's structures. The RPA takes the whole slab and PBEsol's orbitals, and rSE adds renormalised single excitations. A CCSD(T)-corrected value is RPA+rSE's on the slab, or failing that r²SCAN+rVV10's, plus CCSD(T)'s difference from it on a capped cluster."], "members": [{"member": "SiCl4", "note": "0.9 per nm²; Cl partly bonded to the surface's Ti at 3.03 Å; the search also met a lower product of a reaction, at -1.64 eV in r²SCAN+rVV10; in r²SCAN+rVV10 its class is unchecked against measurements; in RPA+rSE its class is unchecked against measurements", "RPA+rSE": -0.73, "RPA": -0.51, "r²SCAN+rVV10": -0.66, "rev-vdW-DF2": -0.51, "RPBE-D3": -0.52, "HSE06-D3": -0.81, "ωB97M-V": -0.71}, {"member": "TiCl4", "note": "0.9 per nm²; Ti bonded to the surface's O at 1.90 Å; in r²SCAN+rVV10 its class is unchecked against measurements; in RPA+rSE its class is unchecked against measurements", "RPA+rSE": -2.5, "RPA": -1.41, "r²SCAN+rVV10": -1.78, "rev-vdW-DF2": -1.3, "RPBE-D3": -0.84, "HSE06-D3": -2.06, "ωB97M-V": -1.74}, {"member": "ZrCl4", "note": "0.9 per nm²; Zr bonded to the surface's O at 2.09 Å; in r²SCAN+rVV10 its class is unchecked against measurements; in RPA+rSE its class is unchecked against measurements", "RPA+rSE": -3.21, "RPA": -2.33, "r²SCAN+rVV10": -2.67, "rev-vdW-DF2": -2.14, "RPBE-D3": -1.64, "HSE06-D3": -2.95, "ωB97M-V": -2.76}, {"member": "HfCl4", "note": "0.9 per nm²; Hf bonded to the surface's O at 2.07 Å; in r²SCAN+rVV10 its class is unchecked against measurements; in RPA+rSE its class is unchecked against measurements", "RPA+rSE": -3.2, "RPA": -2.3, "r²SCAN+rVV10": -2.64, "rev-vdW-DF2": -2.09, "RPBE-D3": -1.55, "HSE06-D3": -2.9, "ωB97M-V": -2.72}], "agreement": {"margin": 0.05, "all methods": {"on_each_member's_sign": {"agree": 4, "disagree": 0}, "on_each_pair's_order": {"agree": 5, "disagree": 0, "too_close_to_tell": 1}}, "RPA against RPA+rSE": {"on_each_member's_sign": {"agree": 4, "disagree": 0}, "on_each_pair's_order": {"agree": 5, "disagree": 0, "too_close_to_tell": 1}, "mean_difference": 0.773, "mean_absolute_difference_as_percent_of_the_mean_size": 32.1, "mean_absolute_difference_in_changes_between_members_as_percent_of_their_mean_size": 32.3}, "r²SCAN+rVV10 against RPA+rSE": {"on_each_member's_sign": {"agree": 4, "disagree": 0}, "on_each_pair's_order": {"agree": 5, "disagree": 0, "too_close_to_tell": 1}, "mean_difference": 0.473, "mean_absolute_difference_as_percent_of_the_mean_size": 19.6, "mean_absolute_difference_in_changes_between_members_as_percent_of_their_mean_size": 24.2}, "rev-vdW-DF2 against RPA+rSE": {"on_each_member's_sign": {"agree": 4, "disagree": 0}, "on_each_pair's_order": {"agree": 5, "disagree": 0, "too_close_to_tell": 1}, "mean_difference": 0.9, "mean_absolute_difference_as_percent_of_the_mean_size": 37.3, "mean_absolute_difference_in_changes_between_members_as_percent_of_their_mean_size": 36.6}, "RPBE-D3 against RPA+rSE": {"on_each_member's_sign": {"agree": 4, "disagree": 0}, "on_each_pair's_order": {"agree": 5, "disagree": 0, "too_close_to_tell": 1}, "mean_difference": 1.27, "mean_absolute_difference_as_percent_of_the_mean_size": 52.8, "mean_absolute_difference_in_changes_between_members_as_percent_of_their_mean_size": 54.4}, "HSE06-D3 against RPA+rSE": {"on_each_member's_sign": {"agree": 4, "disagree": 0}, "on_each_pair's_order": {"agree": 5, "disagree": 0, "too_close_to_tell": 1}, "mean_difference": 0.23, "mean_absolute_difference_as_percent_of_the_mean_size": 11.2, "mean_absolute_difference_in_changes_between_members_as_percent_of_their_mean_size": 19.7}, "ωB97M-V against RPA+rSE": {"on_each_member's_sign": {"agree": 4, "disagree": 0}, "on_each_pair's_order": {"agree": 5, "disagree": 0, "too_close_to_tell": 1}, "mean_difference": 0.428, "mean_absolute_difference_as_percent_of_the_mean_size": 17.7, "mean_absolute_difference_in_changes_between_members_as_percent_of_their_mean_size": 27.6}}}]}